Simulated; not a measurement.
{"property": "nucleation of a metal on a surface: a small cluster, flat against heaped", "metal": "Ta", "atoms": 5, "substrate": "β-Si₃N₄(10-10) with 4.5 NH₂ and 4.5 NH per nm²", "series": ["Ta clusters on β-Si₃N₄(10-10) with 4.5 NH₂ and 4.5 NH per nm², by the number of atoms", "Clusters of 5 atoms on β-Si₃N₄(10-10) with 4.5 NH₂ and 4.5 NH per nm², by the metal", "Clusters of 5 Ta atoms, by the substrate"], "slab": "The slab was cut from the bulk crystal, with six planes of Si. Its lowest layers are held at the bulk's places, and their cut bonds are capped with H. Its top was annealed with the learned potential PET-MAD-S 1.6, and r²SCAN+rVV10 then chose among several forms. Its cell has 120 atoms.", "method": "Plane-wave PAW DFT, with a dipole correction, a 2×2 k-mesh and 0.03 eV of Gaussian smearing, from which the energies are extrapolated to none. r²SCAN+rVV10 (cutoff 510 eV) chose the structures. PBEsol (510 eV) and rev-vdW-DF2 (510 eV) relaxed those again wherever they give a value, with no wider search. All are on r²SCAN+rVV10's lattice. In the DFT code each final energy had a search for lower electronic states with collinear spins, which doesn't try every magnetic order. There is no spin–orbit, zero-point or thermal term, and no vibrations were calculated. The free atom is in each method's lowest state, which needn't be the real atom's.", "search": "The learned potentials PET-MAD-S v1.6.0 and PET-OMat-S v1.0.0 (with D3) and a third one relaxed 510 random, grown and altered starts, and any that split or came within 4.3 Å of its periodic image was dropped. r²SCAN+rVV10 at 450 eV on a 1×1 k-mesh shifted off Γ began to relax 19 of their low structures, and went on with 10, of which 3 had the full settings. A potential also chose some of the relaxations' steps, but every structure here ends on DFT's own forces (at most 0.06 eV/Å, or 0.08 in the other relaxed methods).", "definitions": "A cluster is heaped if an atom sits on top of others, or stands over 1.2 Å above one and clearly further from the slab, so an upright one counts. Any other is called flat, and can be tilted, puckered or even three-dimensional. Either may be a saddle. One under which a bond of the slab has parted counts apart, as reacted. Reactions, alloying and defects weren't searched for. But for their difference, the energies are of the lower of flat and heaped, and a positive binding is a gain.", "known_errors": "This method missed our own marks against measurements. In r²SCAN+rVV10, dimers' binding on metals had a median error of 47% (0.09 eV; always guessing the measured median gives 34%), too strong in 6 of 14, with the right sign in 10 of 11 changes over 0.1 eV. Lone atoms' binding, nearly all on metals, had a median error of 26% (0.53 eV; always guessing the measured median gives 15%), too strong in 21 of 26, with the right sign in 48 of 62 changes over 0.1 eV. Whether the flat cluster of six is the lower gave the observed wetting in 50 of 59 pairs, and wrongly said 'wets' in 9 and 'does not wet' in 0, while guessing that metals alone are wetted gets 50. No nitride, silica or passivated face was among these. A search of twice the effort from another seed, on 25 random pairs of this sort, ended over 0.1 eV lower for 8 of 129 structures and as much higher for 1 (by at most 1.2 eV, or 11% of that one's binding against free atoms). It found 6 forms that the first hadn't, and missed 3. With a denser mesh (and a metal one layer thicker) or a wider sheet, the binding per atom of 12 clusters of four against free atoms moved by at most 0.09 eV (2%). Heaped less flat moved by at most 0.11 eV (10% of its mean size), but for one case whose new search missed the lowest heap, by 2.0 eV.", "doubts": ["Some of these results are doubtful; see the notes after them."], "note": "Its flat form's atoms differ in height by 1.7 Å, so that form isn't a level layer.", "energies_eV": {"binding per atom, against lone adatoms": {"r²SCAN+rVV10": 3.36, "rev-vdW-DF2": 3.62}, "binding of the last atom, against a lone adatom": {"r²SCAN+rVV10": 4.86, "rev-vdW-DF2": 5.03}, "energy per atom over the bulk metal": {"r²SCAN+rVV10": 3.04, "rev-vdW-DF2": 2.82}, "binding per atom, against free atoms": {"r²SCAN+rVV10": 5.27, "rev-vdW-DF2": 5.44}, "binding against two clusters, of 3 and 2 atoms": {"r²SCAN+rVV10": 6.01, "rev-vdW-DF2": 5.88}}, "agreement_on_the_sign": {"binding per atom, against lone adatoms": "all 2 methods agree"}, "changes_of_form": ["In PBEsol the heaped cluster reacted with the surface.", "Of the flat structures that r²SCAN+rVV10 followed, 5 reacted with the surface and 1 became heaped. So the one that is given may be barely stable, or a saddle."], "reacted_over_the_lowest_intact_in_r²SCAN+rVV10_eV": -1.45, "structures_in_r²SCAN+rVV10": {"surface_cell_ang": [[11.56, 0.0], [-1.57, 11.45]], "flat": {"shape": "planar", "raised_atoms": 0, "distances_between_neighbours_ang": [2.4, 2.42, 2.42, 2.44, 2.5, 2.71, 2.78], "each_atom's_nearest_in_the_slab_ang": ["N 2.33", "H 2.20, N 2.34", "H 2.72, H 2.93", "N 2.30", "N 2.25"], "heights_over_the_clean_slab's_highest_atom_but_H_ang": [1.23, 0.08, 1.12, 1.37, 1.82], "largest_move_of_a_slab_atom_but_H_ang": 0.68, "bader_charge_e": 0.33, "atoms'_Hirshfeld_moments_muB": [0.4, 0.7, 0.3, 1.0, 0.2], "moment_of_the_cell_muB": 3.0, "highest_filled_and_lowest_empty_level_on_the_mesh_from_the_vacuum_eV": [-3.32, -2.92], "binding_within_the_cluster_lifted_off_and_frozen_eV": 18.71, "binding_of_that_frozen_cluster_to_the_slab_eV": 3.59, "distance_to_its_periodic_image_ang": 7.3, "atoms_from_its_middle_ang": ["Ta -1.02 1.53 0.10", "Ta -2.24 -0.24 -1.04", "Ta -0.25 -1.14 0.00", "Ta 2.24 -1.14 0.25", "Ta 1.27 1.00 0.70"], "nearest_slab_atoms_ang": ["H -1.11 -0.93 -2.79", "N 2.20 2.08 -1.04", "N 3.93 -0.39 -1.11", "N -0.54 3.44 -1.14", "N -1.76 -0.30 -3.33", "H 4.64 -1.16 -0.94", "H 1.97 3.07 -0.88", "H 4.32 0.38 -0.57", "H -1.41 4.00 -0.95", "H 3.21 2.04 -0.89", "H 0.36 -2.26 -2.41", "H 0.15 3.93 -0.57", "H -3.97 1.46 -2.39", "H -4.81 -1.80 -0.52", "N -3.61 -2.36 -3.30"]}, "heaped": {"shape": "three-dimensional", "raised_atoms": 2, "distances_between_neighbours_ang": [2.5, 2.53, 2.55, 2.56, 2.59, 2.63, 2.63, 2.65, 2.89], "each_atom's_nearest_in_the_slab_ang": ["H 3.43", "N 2.36, H 2.60", "H 2.09, N 2.30", "H 3.64", "N 2.36, H 2.54"], "heights_over_the_clean_slab's_highest_atom_but_H_ang": [2.37, 0.51, -0.18, 2.31, 0.75], "largest_move_of_a_slab_atom_but_H_ang": 0.32, "bader_charge_e": 0.41, "atoms'_Hirshfeld_moments_muB": [0.1, 0.1, -0.3, 0.9, 0.1], "moment_of_the_cell_muB": 1.0, "highest_filled_and_lowest_empty_level_on_the_mesh_from_the_vacuum_eV": [-3.15, -2.62], "binding_within_the_cluster_lifted_off_and_frozen_eV": 22.04, "binding_of_that_frozen_cluster_to_the_slab_eV": 4.31, "distance_to_its_periodic_image_ang": 9.1, "atoms_from_its_middle_ang": ["Ta 0.78 -0.51 1.22", "Ta 0.54 1.36 -0.64", "Ta 1.12 -1.07 -1.33", "Ta -1.18 1.11 1.16", "Ta -1.26 -0.89 -0.40"], "nearest_slab_atoms_ang": ["H -0.25 -0.14 -2.61", "N 0.35 -0.55 -3.44", "N -3.03 -2.27 -1.11", "N 1.81 3.29 -1.12", "H 2.72 3.05 -0.72", "H -2.72 -3.20 -0.78", "N 2.50 -2.41 -3.35", "H 3.30 0.75 -0.74", "H 1.38 4.09 -0.68", "H -3.94 -2.01 -0.73", "H -0.56 -3.75 -0.61", "H -1.85 1.23 -2.42", "H 3.02 -2.97 -2.67", "N 0.81 2.24 -3.52", "Si 1.39 0.69 -4.05", "N 3.03 0.35 -3.59", "H -0.93 4.36 -0.73", "Si 1.90 3.45 -2.88", "Si -3.10 -2.28 -2.87"]}, "reacted": {"shape": "three-dimensional", "distances_between_neighbours_ang": [2.47, 2.58, 2.59, 2.59, 2.66, 2.67, 2.72, 3.0, 3.14], "each_atom's_nearest_in_the_slab_ang": ["N 2.31, Si 2.47", "N 2.08, N 2.26", "N 2.71, Si 2.72, H 2.95, Si 2.97, N 2.97, Si 3.03", "N 2.17, N 2.42, Si 2.48", "H 3.26"], "heights_over_the_clean_slab's_highest_atom_but_H_ang": [0.83, 0.41, -0.03, 0.78, 2.31], "slab_bonds_parted": {"N–Si": 2}, "largest_move_of_a_slab_atom_but_H_ang": 3.7, "bader_charge_e": 2.3, "atoms'_Hirshfeld_moments_muB": [0.0, 0.0, 0.1, 0.2, 0.6], "moment_of_the_cell_muB": 1.0, "highest_filled_and_lowest_empty_level_on_the_mesh_from_the_vacuum_eV": [-2.91, -2.26], "distance_to_its_periodic_image_ang": 8.6, "atoms_from_its_middle_ang": ["Ta -1.32 1.53 -0.03", "Ta 1.29 1.16 -0.45", "Ta -1.05 -0.90 -0.89", "Ta 1.50 -1.39 -0.08", "Ta -0.43 -0.40 1.45"], "nearest_slab_atoms_ang": ["N 2.52 2.80 -0.11", "N 2.79 0.08 0.86", "N -2.73 3.20 -0.79", "N 1.09 1.09 -2.86", "N 3.55 -2.45 -0.79", "Si -0.63 1.33 -2.39", "Si 1.55 -0.61 -2.43", "H -2.20 4.03 -0.51", "N -1.63 0.15 -3.32", "H 2.14 3.74 -0.08", "H 3.32 2.77 0.52", "H 4.23 -1.81 -0.39", "H 2.74 0.26 1.85", "H 3.77 0.19 0.58", "H 2.87 2.97 -2.12", "H -1.46 -3.28 -2.57", "Si -1.10 -1.41 -3.81", "N -2.09 -2.63 -3.07", "H -3.68 3.40 -0.44", "N 0.53 -1.73 -3.37", "H 3.84 -3.37 -0.44", "N -1.18 2.90 -3.08"]}}, "lone_adatom": {"binding_against_the_free_atom_eV": {"r²SCAN+rVV10": 1.91, "PBEsol": 2.03, "rev-vdW-DF2": 1.82}, "in_r²SCAN+rVV10": {"each_atom's_nearest_in_the_slab_ang": ["N 2.28, N 2.30"], "heights_over_the_clean_slab's_highest_atom_but_H_ang": [0.76], "largest_move_of_a_slab_atom_but_H_ang": 0.24, "bader_charge_e": 0.08, "atoms'_Hirshfeld_moments_muB": [2.7], "moment_of_the_cell_muB": 3.0, "highest_filled_and_lowest_empty_level_on_the_mesh_from_the_vacuum_eV": [-2.87, -1.72]}}, "free_atom's_unpaired_electrons": {"r²SCAN+rVV10": 3.0, "PBEsol": 3.0, "rev-vdW-DF2": 3.0, "HSE06+D3(BJ)": 3.0}, "bulk_metal_cohesive_energy_eV": {"r²SCAN+rVV10": 8.3, "PBEsol": 8.93, "rev-vdW-DF2": 8.26}, "clean_slab_in_r²SCAN+rVV10": {"band_edges_from_the_vacuum_on_a_2x2_mesh_through_Gamma_eV": [-4.8, -0.71]}, "other_runs": "Those of the lone adatom, the clean slab and the other references are in this pair's record of two atoms, and each smaller cluster's in its own.", "notes_on_the_results": {"doubts": ["Under the flat cluster of 4, a slab atom over 4.5 Å away moved by 1.1 Å, so its energy may include a change of the surface itself.", "Under the heaped cluster of 4, a slab atom over 4.5 Å away moved by 1.2 Å, so its energy may include a change of the surface itself.", "Under the flat cluster, a slab atom over 4.5 Å away moved by 1.1 Å, so its energy may include a change of the surface itself.", "With 5 Ta, a flat structure that was about 1.4 eV lower on the rough settings didn't keep that form as it was relaxed further. So the flat one that is left lies high, and the energies that would rest on it are left out.", "With 2, 3, 4 and 5 Ta a reacted structure lies lower in r²SCAN+rVV10, so the intact ones that the energies use are only metastable."]}, "run_times": ["relaxations with a learned potential, and not DFT, 5 runs (125 atoms): 1 to 44 s each on one shared H100.", "search for a cluster's structures on the learned potential PET-MAD-S v1.6.0 (125 atoms): 1,425 s on 8 vCPUs (AMD EPYC).", "search for a cluster's structures on the learned potential PET-OMat-S v1.0.0 (125 atoms): 1,124 s on 8 vCPUs (AMD EPYC).", "r²SCAN+rVV10 points of a first look at a cluster, in the DFT code, 9 runs (125 atoms): 14 to 24 s each on one H100.", "r²SCAN+rVV10 points of a first look at a cluster (first steps chosen on PET-MAD-S v1.6.0, corrected to them), in the DFT code, 7 runs (125 atoms): 28 to 58 s each on one H100.", "r²SCAN+rVV10 points of a first look at a cluster (first steps chosen on PET-OMat-S v1.0.0, corrected to them), in the DFT code, 3 runs (125 atoms): 25 to 28 s each on one H100.", "r²SCAN+rVV10 points that relax a cluster, in the DFT code, 4 runs (125 atoms): 24 to 57 s each on one H100.", "r²SCAN+rVV10 points that relax a cluster (first steps chosen on PET-MAD-S v1.6.0, corrected to them), in the DFT code, 4 runs (125 atoms): 42 to 100 s each on one H100.", "r²SCAN+rVV10 points that relax a cluster (first steps chosen on PET-OMat-S v1.0.0, corrected to them), in the DFT code, 2 runs (125 atoms): 25 to 54 s each on one H100.", "r²SCAN+rVV10 points that relax a cluster, with the search for lower states, in the DFT code, 2 runs (125 atoms): 30 to 119 s each on one H100.", "r²SCAN+rVV10 points that relax a cluster, with the search for lower states (first steps chosen on PET-OMat-S v1.0.0, corrected to them), in the DFT code (125 atoms): 42 s on one H100.", "PBEsol points that relax a cluster, with the search for lower states, in the DFT code, 3 runs (125 atoms): 37 to 61 s each on one H100.", "rev-vdW-DF2 points that relax a cluster, with the search for lower states, in the DFT code, 2 runs (125 atoms): 32 to 58 s each on one H100.", "r²SCAN+rVV10 single points of a cluster lifted off its slab, with the search for lower states, in the DFT code, 2 runs (5 atoms): 11 to 23 s each on one H100."]}